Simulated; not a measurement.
{"series": "Single impacts of Ar on Si(100)-(2×1), with one H on each dimer atom, along the normal, aimed at a point 0.1 Å from the middle of the widest gap between the top atoms", "what_changes": "the impact's energy", "about": "These values are gathered from the members' own records, and the series may have further members that aren't given here. A pair of members is compared in the methods that have both. The methods disagree on it if two put it in opposite orders, each by more than any stated margin, and it's otherwise too close to tell if one is within that margin. Signs are counted likewise. A percentage is null where the mean size is within the margin. Agreement between methods doesn't show that they're right.", "quantities": [{"quantity": "the share of its energy that the projectile takes away, in %", "methods_and_checks": ["Each value is from one trajectory of a neutral atom into a slab at rest, by Born–Oppenheimer dynamics in VASP in the functional that is named. It hasn't been checked against measurements. The periodic cells are small, which can change what leaves and the damage. Such cells were tested against much larger ones with Ar, on a learned potential. Where either cell lost an atom off its top, both lost as many in about 70%. The counts of broken bonds differed by 28% of their mean. Bonds are judged by distance."], "members": [{"member": "15 eV", "note": "In r²SCAN: The Ar is reflected, and keeps 0.76 eV (5.1% of its energy). Nothing else leaves within 554 fs. No bond is left broken or new.", "r²SCAN": 5.1, "PBEsol": 5.9, "RPBE": 5.3}, {"member": "25 eV", "note": "In r²SCAN: The Ar hasn't left by the end, when it's 3.4 Å beneath the host's top, with 0.0 eV of kinetic energy. Nothing leaves within 551 fs. The impact reaches the slab's back, so the slab wasn't relaxed. Its own record lists a doubt.", "r²SCAN": 0.0}, {"member": "35 eV", "note": "In r²SCAN: The Ar hasn't left by the end, when it's 3.1 Å beneath the host's top, with 0.1 eV of kinetic energy. Knocked out through the back: Si. The impact reaches the slab's back, so the slab wasn't relaxed. Its own record lists a doubt.", "r²SCAN": 0.0}, {"member": "50 eV", "note": "In r²SCAN: The Ar hasn't left by the end, when it's 3.2 Å beneath the host's top, with 0.0 eV of kinetic energy. Knocked out through the back: Si. The impact reaches the slab's back, so the slab wasn't relaxed. Its own record lists a doubt.", "r²SCAN": 0.0}]}, {"quantity": "the projectile's greatest depth beneath the host's highest atom, in Å", "methods_and_checks": ["Each value is from one trajectory of a neutral atom into a slab at rest, by Born–Oppenheimer dynamics in VASP in the functional that is named. It hasn't been checked against measurements."], "members": [{"member": "15 eV", "r²SCAN": 1.2, "PBEsol": 1.37, "RPBE": 1.22}, {"member": "25 eV", "note": "Its own record lists a doubt.", "r²SCAN": 3.77}, {"member": "35 eV", "note": "Its own record lists a doubt.", "r²SCAN": 3.8}, {"member": "50 eV", "note": "Its own record lists a doubt.", "r²SCAN": 3.72}]}, {"quantity": "the greatest kinetic energy of any of the slab's atoms, in eV", "methods_and_checks": ["Each value is from one trajectory of a neutral atom into a slab at rest, by Born–Oppenheimer dynamics in VASP in the functional that is named. It hasn't been checked against measurements."], "members": [{"member": "15 eV", "r²SCAN": 3.07, "PBEsol": 3.89, "RPBE": 3.01}, {"member": "25 eV", "note": "Its own record lists a doubt.", "r²SCAN": 12.08}, {"member": "35 eV", "note": "Its own record lists a doubt.", "r²SCAN": 21.77}, {"member": "50 eV", "note": "Its own record lists a doubt.", "r²SCAN": 36.43}]}, {"quantity": "the potential energy at the step with the greatest force on the projectile, in eV", "methods_and_checks": ["Single points in VASP on structures from one r²SCAN trajectory for each member, counted from the slab at rest and the projectile far away. All the methods share those structures, and what an impact leaves is partly chance, so their agreement doesn't make a jump between members a trend. No such energy has been checked against a measurement."], "members": [{"member": "15 eV", "r²SCAN": 9.36, "r²SCAN+rVV10": 9.17, "PBEsol": 8.56, "RPBE": 9.82, "HSE06": 9.44}, {"member": "25 eV", "note": "Its own record lists a doubt.", "r²SCAN": 13.73, "r²SCAN+rVV10": 13.55, "PBEsol": 12.86, "RPBE": 14.25}, {"member": "35 eV", "note": "Its own record lists a doubt.", "r²SCAN": 18.06, "r²SCAN+rVV10": 17.88, "PBEsol": 17.12, "RPBE": 18.61}, {"member": "50 eV", "note": "Its own record lists a doubt.", "r²SCAN": 24.33, "r²SCAN+rVV10": 24.15, "PBEsol": 23.3, "RPBE": 24.89}], "agreement": {"margin": 0.2, "all methods": {"on_each_member's_sign": {"agree": 4, "disagree": 0}, "on_each_pair's_order": {"agree": 6, "disagree": 0}}, "r²SCAN+rVV10 against r²SCAN": {"on_each_member's_sign": {"agree": 4, "disagree": 0}, "on_each_pair's_order": {"agree": 6, "disagree": 0}, "mean_difference": -0.182, "mean_absolute_difference_as_percent_of_the_mean_size": 1.1, "mean_absolute_difference_in_changes_between_members_as_percent_of_their_mean_size": 0.1}, "PBEsol against r²SCAN": {"on_each_member's_sign": {"agree": 4, "disagree": 0}, "on_each_pair's_order": {"agree": 6, "disagree": 0}, "mean_difference": -0.91, "mean_absolute_difference_as_percent_of_the_mean_size": 5.6, "mean_absolute_difference_in_changes_between_members_as_percent_of_their_mean_size": 1.5}, "RPBE against r²SCAN": {"on_each_member's_sign": {"agree": 4, "disagree": 0}, "on_each_pair's_order": {"agree": 6, "disagree": 0}, "mean_difference": 0.523, "mean_absolute_difference_as_percent_of_the_mean_size": 3.2, "mean_absolute_difference_in_changes_between_members_as_percent_of_their_mean_size": 0.7}}}]}